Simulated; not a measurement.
{"formula": "BaBe2Ge2O7", "space_group": "Pmn2_1", "property": "effective masses", "method": {"name": "r²SCAN without spin–orbit coupling or phonons, as the bare bands' conductivity masses, averaged over each edge's carriers at 300 K", "program": "The DFT code and BoltzTraP2 26.3.1", "known_error": "We have no test on bands as narrow as its holes', whose masses depend strongly on the functional, and whose real carriers often hop as small polarons, while in our tests the electrons' masses of 12 semiconductors were 8% off HSE06's."}, "notes": ["A carrier's mass is the harmonic mean over directions.", "The distance to the next band is the least at one k-point, among the states within 0.1 eV of the edge.", "Coordinates of k are in the reciprocal axes of the conventional cell.", "The remaining notes are on the crystal's structure and ground state.", "The gap in r²SCAN is typically 20 to 30% too narrow, by our tests."], "caution": "Some of these results are doubtful; see the notes after them.", "values": {"electron_mass_mₑ": 0.46, "electron_masses_by_direction_mₑ": {"along b": 0.45, "along c": 0.45, "along a": 0.47}, "electron_density_of_states_mass_mₑ": 0.45, "effective_density_of_conduction_states_at_300_K_per_cm3": 7.6e+18, "conduction_bottom_at": "Γ", "distance_to_the_next_conduction_band_eV": 0.94, "hole_mass_mₑ": 6.3, "hole_masses_by_direction_mₑ": {"along c": 3.6, "along a": 7.0, "along b": 18}, "hole_density_of_states_mass_mₑ": 15, "effective_density_of_valence_states_at_300_K_per_cm3": 1.5e+21, "valence_top_at": "near k = (0.5, 0.3, 0.5)", "distance_to_the_next_valence_band_eV": 0.0}, "structure": {"cell": {"a": 11.877, "b": 5.061, "c": 4.728}, "sites": [["Ba", "2a", 0, 0.1841, 0], ["Be", "4b", 0.2495, 0.1652, 0.486], ["Ge", "4b", 0.1324, 0.6669, 0.4733], ["O", "2a", 0, 0.7961, 0.5852], ["O", "4b", 0.1361, 0.3325, 0.5512], ["O", "4b", 0.1359, 0.7153, 0.1094], ["O", "4b", 0.2334, 0.8707, 0.6377]], "relaxed_in": "r²SCAN", "starting_structure": "a guess, made by putting other elements into another crystal's structure, and relaxing or resizing it with learned potentials"}, "ground_state": {"method": "r²SCAN", "program": "dft", "energy_above_hull_meV_per_atom": 0, "magnetic_order": "none"}, "notes_on_the_results": {"notes": ["Two bands meet at the valence top, to within 5 meV.", "HSE06 puts the valence top at zone-boundary point k = (0, 0, 0.5), so the holes' masses may differ from these."]}, "run_times": {"this_property": ["r²SCAN single point with band energies, 5 runs (24 atoms, 32 k-points): from 12 s (bands at 46 k-points) to 52 s (bands at 320 k-points) on 16 vCPUs (AMD EPYC), summing to 2.8 min.", "r²SCAN single point with band energies, 2 runs (24 atoms, 32 k-points): 15 s (bands at 1 k-point) and 17 s (bands at 5 k-points) on 4 vCPUs.", "BoltzTraP2, band interpolation and Boltzmann transport (24 atoms, 9 bands, 507 irreducible k-points): 19 s on 4 vCPUs (Intel Xeon).", "Together these used 48 vCPU-minutes."]}}